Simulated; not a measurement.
{"property": "how strain changes a point defect's energies", "host": "silicon", "formula": "Si", "defect": "N on a site of Si paired with N on a site of Si", "symbol": "N_Si–N_Si", "method": "Plane-wave PAW DFT, in a supercell of 256 sites with one k-point away from Γ, Gaussian smearing of 0.01 eV and no symmetry, at 0 K and without vibrations, dispersion or spin–orbit coupling. Each charge starts from its own lowest site, structure and spin, which a search of many sites, rebonded shapes and random moves had found in r²SCAN and HSE06, without strain and with an older build. HSE06 relaxed the atoms to 0.005 eV/Å without strain, and to 0.01 at each strain of the series. DD-r²SCAN and r²SCAN each moved the atoms again, without strain. Each method has its own lattice and elastic constants, and its cutoff's middle is 510 eV in HSE06, 570 eV in DD-r²SCAN and 570 eV in r²SCAN. DD-r²SCAN is a dielectric-dependent global hybrid on r²SCAN, whose 8.5% of exact exchange is the inverse of r²SCAN's optical permittivity. G₀W₀ gives only the slope of the host's gap, on r²SCAN's orbitals and lattice and among 6×6×6 k-points, and warned that its gap or screening isn't converged. Each relaxed cell was searched for lower electronic states. A strained one starts from the unstrained structure and magnetic order, so another form may come lower under strain. Dipoles come from the stress less the perfect supercell's, averaged over the defect's own symmetry.", "known_error": "Against measurements, and as a share of their mean size, HSE06 missed the volumes of 12 dopants in Si, Ge, GaAs and diamond by 20% on average, the pressure shifts of 16 levels in Si, Ge, GaAs and InP by 19%, and the traceless dipoles of 6 defects in Si and diamond by 26%, with every clear sign right. Most of those levels' shifts are largely the band's own. No other host was checked, and so no oxide or nitride.", "definitions": "Strain and stress are positive in tension. The conventional cell's a lies along x and its b in the plane of x and y, and tensors are listed as xx, yy, zz, yz, xz and xy. The elastic dipole is minus the formation energy's slope in the strain, with the atoms' chemical potentials fixed. The relaxation volume is that energy's slope in the pressure, where 1 Å³ is 6.24 meV/GPa. It's the crystal's change of volume at a fixed number of sites. An atom's listed neighbours are only its nearest, and may leave out bonds that are over about a tenth longer. Under biaxial strain the crystal is a film on the named plane with a free face, and under uniaxial stress a bar along the named direction with free sides, both by linear elasticity. Slopes are for the printed orientation under each equivalent plane or direction. The series takes at each sign the one that lowers the energy most, as if the defect could turn.", "notes": [], "host_crystal": {"space_group": "Fd-3m", "a_b_c_Å": {"HSE06": [5.439, 5.439, 5.439], "DD-r²SCAN": [5.438, 5.438, 5.438], "r²SCAN": [5.444, 5.444, 5.444]}, "volume_per_atom_Å3": {"HSE06": 20.11, "DD-r²SCAN": 20.1, "r²SCAN": 20.17}, "bulk_modulus_GPa": {"HSE06": 98, "DD-r²SCAN": 99, "r²SCAN": 97}, "elastic_constants_in_HSE06_GPa": {"C11": 169, "C12": 63, "C44": 81}, "band_gap_eV": {"HSE06": 1.14, "DD-r²SCAN": 1.13, "r²SCAN": 0.77}, "gap_under_pressure_meV_per_GPa": {"HSE06": -17.8, "DD-r²SCAN": -17.0, "r²SCAN": -17.7, "G₀W₀": -15.4}}, "states": [{"charge": 0, "net_spin_μB": 0, "structure_in_HSE06": {"point_group_within_0.04_Å": "-3m", "in_words": "One N has 3 Si at 1.83 Å, and lies 0.59 Å from a site of Si, which in the perfect crystal has 4 neighbours at a mean 2.35 Å. A second has the same distances. The host's other largest moves are Si by 0.42 Å, Si by 0.42 Å, Si by 0.42 Å and Si by 0.42 Å.", "nearest_atoms_Å": ["N 1.02 1.02 -1.02", "N -1.02 -1.02 1.02", "Si 1.91 1.91 0.31", "Si 0.31 -1.91 1.91", "Si -1.91 0.31 1.91", "Si 1.91 -0.31 -1.91", "Si -0.31 1.91 -1.91", "Si -1.91 -1.91 -0.31"]}, "Bader_charges_and_volumes_in_HSE06": "N -2.29 e and 19.5 Å³; N -2.29 e and 19.5 Å³", "elastic_dipole_eV": {"HSE06": [-24.4, -24.4, -24.4, -11.1, -11.1, 11.1], "DD-r²SCAN": [-24.5, -24.5, -24.5, -11.0, -11.0, 11.0], "r²SCAN": [-23.9, -23.9, -23.9, -10.8, -10.8, 10.8]}, "relaxation_volume_Å3": {"HSE06": -39.9, "DD-r²SCAN": -39.7, "r²SCAN": -39.6}, "slopes_of_the_formation_energy": {"meV_per_%_of_biaxial_strain": {"(0 0 1), (0 1 0), (1 0 0)": {"HSE06": 307, "DD-r²SCAN": 310, "r²SCAN": 303}}, "meV_per_%_of_strain_under_uniaxial_stress": {"[1 1 0], [1 0 -1], [0 1 -1]": {"HSE06": 25, "DD-r²SCAN": 28, "r²SCAN": 27}, "[1 -1 0], [0 1 1], [1 0 1]": {"HSE06": 262, "DD-r²SCAN": 263, "r²SCAN": 257}}}}], "agreement_of_the_methods": "Each of the defect's volumes and slopes has 3 methods. Of the 4 that aren't close to zero, they agree on every sign, and their range is a median 2% of the largest size.", "series_in_HSE06": {"hydrostatic_pressure": {"volume_change_%": [-1.5, 0.0, 1.5], "pressure_GPa": [1.52, 0.0, -1.42], "band_gap_eV": [1.109, 1.136, 1.162], "charge_0": {"change_in_formation_energy_meV": [-375, 0, 358], "mean_distance_from_N_to_its_3_nearest_Si_Å": [1.822, 1.829, 1.836]}}, "biaxial_strain_on_(0 0 1)_unless_another_is_named": {"strain_%": [-2.0, -1.0, 0.0, 1.0, 2.0], "stress_GPa": [-3.92, -1.9, 0.0, 1.8, 3.49], "volume_change_per_unit_strain": 1.26, "band_gap_eV": [0.89, 1.015, 1.136, 0.965, 0.8], "charge_0": {"change_in_formation_energy_meV": [-658, -318, 0, 297, 574], "mean_distance_from_N_to_its_3_nearest_Si_Å": [1.817, 1.823, 1.829, 1.834, 1.84]}}, "uniaxial_stress_along_[1 1 0]_unless_another_is_named": {"strain_%": [-1.0, 0.0, 1.0], "stress_GPa": [-1.76, 0.0, 1.7], "volume_change_per_unit_strain": 0.59, "band_gap_eV": [1.027, 1.136, 1.048], "charge_0": {"direction": ["[1 -1 0]", null, "[1 1 0]"], "change_in_formation_energy_meV": [-265, 0, 21], "mean_distance_from_N_to_its_3_nearest_Si_Å": [1.824, 1.829, 1.83]}}}, "run_times": ["HSE06 relaxation and search for lower states of the perfect supercell, in the DFT code (256 atoms): 48 s on one H200.", "HSE06 relaxation and search for lower states, in the DFT code (256 atoms): 53 s on one H200.", "HSE06 relaxations and searches for lower states under strain of the perfect supercell, in the DFT code, 4 runs (256 atoms): 83 to 147 s each on one H200.", "HSE06 relaxations and searches for lower states under strain, in the DFT code (256 atoms): 364 s on one H200.", "DD-r²SCAN relaxation and search for lower states of the perfect supercell, in the DFT code (256 atoms): 62 s on one H200.", "DD-r²SCAN relaxation and search for lower states, in the DFT code (256 atoms): 60 s on one H200.", "r²SCAN relaxation and search for lower states of the perfect supercell, in the DFT code (256 atoms): 229 s on 16 vCPUs (AMD EPYC).", "r²SCAN relaxation and search for lower states, in the DFT code (256 atoms): 240 s on 16 vCPUs (AMD EPYC)."]}